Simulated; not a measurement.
{"solid": "Sc2C", "about": "A crystal that was tested as a rival to conductors in their atomic layer deposition. It may be unstable, or no solid at these temperatures. It was relaxed from a database's structure, with no shaking. No other forms were searched, so this needn't be the lowest or the usual one.", "method": "Plane-wave PAW DFT, with no Hubbard U or spin–orbit coupling. rev-vdW-DF2 made the structures, and the other functionals are single points on those. Each energy had a search for lower electronic states, and is extrapolated to no smearing. optB88-vdW is close kin to rev-vdW-DF2, so their agreement shows little, and RPBE has no dispersion, which leaves layered and molecular crystals strained or unbound. Every functional's thermal terms come from rev-vdW-DF2's harmonic phonons (by phonopy), at a fixed volume, with no electronic, magnetic or configurational entropy. Melting, sublimation and other changes of phase are ignored.", "lab_check": "This sort of solid hasn't been checked against measurements here.", "formation_in_eV_an_atom": {"from": "solid Sc and graphite", "static_energy": {"rev-vdW-DF2": -0.484, "r²SCAN+rVV10": -0.562, "optB88-vdW": -0.511, "RPBE": -0.428}, "agreement_on_that": "The methods agree on the sign, and range over 0.13 eV an atom, or 27% of their mean.", "enthalpy_at_298_K": {"rev-vdW-DF2": -0.506, "r²SCAN+rVV10": -0.584, "optB88-vdW": -0.534, "RPBE": -0.451}, "free_energy_at_200_°C": {"rev-vdW-DF2": -0.492, "r²SCAN+rVV10": -0.57, "optB88-vdW": -0.52, "RPBE": -0.436}, "free_energy_at_300_°C": {"rev-vdW-DF2": -0.49, "r²SCAN+rVV10": -0.568, "optB88-vdW": -0.518, "RPBE": -0.435}, "free_energy_at_400_°C": {"rev-vdW-DF2": -0.489, "r²SCAN+rVV10": -0.567, "optB88-vdW": -0.516, "RPBE": -0.433}}, "in_rev-vdW-DF2": {"space_group": "P-3m1 (164)", "volume_in_Å³_an_atom": 17.72, "shortest_distances_in_Å": {"C–C": 3.305, "C–Sc": 2.27, "Sc–Sc": 3.114}, "structure": {"cell": {"a_Å": 3.305, "b_Å": 3.305, "c_Å": 5.622, "alpha": 90.0, "beta": 90.0, "gamma": 120.0}, "fractional_positions": "Sc 0.6667 0.3333 0.7188; Sc 0.3333 0.6667 0.2812; C 0.0000 0.0000 0.5000"}, "phonons": {"atoms_in_the_supercell": 24, "highest_in_cm⁻¹_with_no_LO–TO_splitting": 581, "zero_point_energy_in_eV_an_atom": 0.055, "entropy_at_298_K_in_J/K_a_mole_of_formula_units": 63.6}}, "moments_in_μB": {"r²SCAN+rVV10": {"largest_on_an_atom": 0.18, "net_a_formula_unit": 0.0}, "RPBE": {"largest_on_an_atom": 0.13, "net_a_formula_unit": 0.26}}, "doubts": ["Only collinear magnetic orders that fit this cell were searched.", "Some of these results are doubtful; see the notes after them."], "notes_on_the_results": {"doubts": ["r²SCAN+rVV10's value counts from a magnetic state of Sc, which has no moment in rev-vdW-DF2."]}, "run_times": ["rev-vdW-DF2 relaxation of a crystal (3 atoms): 5 s on 16 vCPUs (AMD EPYC).", "rev-vdW-DF2 single point, with a search for lower electronic states (3 atoms): 8 s on 16 vCPUs (AMD EPYC).", "r²SCAN+rVV10 single point, with a search for lower electronic states (3 atoms): 35 s on 16 vCPUs (AMD EPYC).", "optB88-vdW single point, with a search for lower electronic states (3 atoms): 10 s on 16 vCPUs (AMD EPYC).", "RPBE single point, with a search for lower electronic states (3 atoms): 11 s on 16 vCPUs (AMD EPYC).", "rev-vdW-DF2 forces for phonopy's finite displacements, in the DFT code (24 atoms): 36 s on 16 vCPUs (AMD EPYC)."]}